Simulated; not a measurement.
{"film": "amorphous In–Ga oxide (In:Ga = 2:1)", "defect": "one Cl in place of an O", "series": "Cl atoms in place of O in amorphous In–Ga oxide (In:Ga = 2:1), from site to site", "method": "Plane-wave PAW DFT in our DFT code, at the one k-point (¼, ¼, ¼) and at the film's own fixed lattice. r²SCAN found the structures, with the middle of a smooth cutoff at 330 eV in the searches and then at 540 eV. HSE06, DD-PBE0 and HISS are single points at those structures, at 510 eV. DD-PBE0 has 1/ε∞ = 0.259 of exact exchange, by the film's calculated ε∞, and HISS is a double range-separated hybrid. An even number of electrons was relaxed without spin, and then tested for a lower magnetic state in r²SCAN, but not in the hybrids. \"HSE06, relaxed\" is no single point, but has each structure converged again in HSE06. At each charge DFT relaxed starting structures about the site. Where a first round of those gave a form of the wanted sort, with an even number of electrons, a learned potential proposed more. The lowest form of that sort was taken, which needn't be the lowest in the cell. Where hops were searched, it then settled, step by step, into any lower minimum that it reaches with its charge kept, either over less than 0.2 eV or, if that minimum is no hop away, by a way no higher than its lowest hop. The film wasn't annealed about it. At +1 it's the ion Cl⁻ at the chosen O's site, or within 2.5 Å of it. At −1, r²SCAN searched for a form that traps two further electrons on metals, of which one lies within 4.2 Å of that site or of the ion. Where there is none, or the level (+1/−1) lies over the conduction edge, it's a shallow donor as far as this search shows, and any such trap is at most metastable. Its starts had the ion at or beside its site, so that form and level are for an ion that has had no time to diffuse away. Parting into a neutral vacancy and a distant ion is often lower, and is estimated apart, where both were calculated. That adds the vacancy's formation energy to that of the added ion that is its cell's lowest in r²SCAN, with no interaction or barrier. Charge 0 wasn't searched, since all three traps of one electron that we tested gave it to the band in a larger cell. A hop moves the defect by over 1.5 Å, or changes which anions are bonded to each other. It keeps its charge all the way, and in r²SCAN has a barrier back of at least 0.15 eV. Ways on which the charge leaves for a band weren't aimed at, and don't count. A move of under 2.5 Å counts only if the ion both loses a metal and gains one. Changing places with an O was hardly searched. A hop may only cross the void that it's in, and leaving that can take several times as much, so the lowest doesn't show how mobile it is. Its hops were aimed at places between the film's atoms. Most leave its own site vacant, though an O may move in. Those by way of a second vacancy, which may be far lower, weren't searched. A hop's barrier is r²SCAN's highest saddle over the start, with no zero-point energy or correction for images. Where it has several, those within 0.1 eV of that one were tested too, and some lower ones, as where its prefactor is large. Its rate adds the waiting time over any of them that lengthens the wait by a quarter or more in some method. An untested one may still be the slowest. A rate is along that one way, and counts no time in any minimum but the start. A hop's end may fall further. A single hop may be undone, so these aren't the activation energies of diffusion. Climbing-image nudged elastic bands (NEBs) ran towards the likeliest neighbouring minima. A saddle was sought at each hump, and any that converged was relaxed down both sides, until saddles, or NEBs with no hump, joined the two ends, or a few rounds had run. The lowest hops found are given, with each sort of end in turn. Rates are from harmonic transition-state theory with quantum modes and no thermal expansion, times Skodje and Truhlar's tunnelling factor for a parabolic barrier. A prefactor is one saddle's rate divided by exp(−barrier/kT), so it includes the zero-point energy, which the barrier leaves out. Every method's rate has r²SCAN's prefactor, in which any other mode within 15 cm⁻¹ of zero counts as 15. The modes are the whole cell's, at the lower cutoff. Structures and charges are r²SCAN's. A way that was still unjoined after a few rounds of NEBs was dropped, unless those put it under every joined hop, in which case more were run. In, Ga and Zn count as bonded to O, F or N within 2.65, 2.35 and 2.5 Å, and to Cl within 0.35 more. Two anions are bonded within 2.1 Å, or 2.3 with Cl. A metal's count of O leaves out an added O₂. Its bond to O is broken or made if it passes that length by 0.15 Å on both sides.", "film's_making": "The film is modelled by 8 cubic, periodic and stoichiometric cells of 180 atoms, with no surface and no hydrogen of their own. A learned potential cooled each from a melt, at 10 K/ps from 1,900 to 700 K, at no pressure. r²SCAN relaxed the cells to zero pressure, though a cube keeps a shear stress of about 1 GPa, and aged them: it put a vacancy (neutral, and +2) or a proton at each O, or a hydride beside each metal atom, relaxed, undid that and relaxed again, and kept any form that was over 0.04 eV lower with no O–O or metal–metal bond. A wider search can still find lower ones. A sputtered or ALD film isn't made so, and its structure may differ.", "known_errors": "At 14 sites of seven such defects in two compositions, r²SCAN's search was repeated with about twice the starts and paths. Two, of F and Cl in an O's place, found lower starts and hadn't ended. Of the others' 14 lowest barriers, eight stayed within 0.05 eV, and six fell, by 3 to 23%, so a lower hop is often missed. Converged again in cells four times as large, in r²SCAN at the lower cutoff, 13 barriers moved by 0.06 eV (root mean square; 4% of their mean), and one of them by about 20%. Another, which moves 26 atoms, didn't converge there. At the same structures, 94 r²SCAN barriers, none of them O₂'s, differed in VASP by 0.05 eV (root mean square; 4% of their mean), and the oxide ion's by 9%. Against the RPA at the same structures, 131 barriers of F, Cl, N₂ and the oxide ion differed by 8% in r²SCAN, 4% in HSE06, 5% in DD-PBE0 and 14% in HISS (root mean squares, over their mean of 1.3 eV). These defects' prefactors weren't tested, and nor was the harmonic approximation.", "lab_check": "We know of no measured barrier or rate that is surely this defect's, so these values are unchecked.", "cell": {"atoms": "In48 Ga24 O108", "side_Å": 13.11, "film's_density_g/cm³": 6.44}, "site": "cell 8, site 99 (In2Ga2), an O that was chosen at random, apart from its cell's others", "charges": [{"charge": "+1", "start": {"it_is": "a chloride ion", "its_anions": [{"atom": "Cl", "its_metals_(and_how_many_O_each_has)": "In at 2.46 Å (5 O), In at 2.57 Å (5 O), Ga at 2.68 Å (4 O)", "Bader_charge_e": -0.66}]}, "search": "18 relaxations at neighbouring places, 13 NEBs and 7 saddles, some of which may be the same", "hops": [{"hop": "Cl moves to another place", "its_move_Å": 2.93, "its_metals": {"kept": "In", "lost": "InGa", "gained": "In"}, "from_its_site_at_the_start_and_the_end_Å": [0.6, 2.5], "an_O_ends_within_1_Å_of_where_it_was": false, "saddles_on_the_way": 1, "film's_change": {"furthest_move": "Cl by 2.93 Å", "move_over_0.5_Å": "1 Cl, 4 O and 1 Ga", "bonds_broken": "3 In–O", "bonds_made": "3 In–O and 2 Ga–O"}, "saddle": {"its_unstable_mode_moves_most": "Cl", "its_anions": [{"atom": "Cl", "its_metals_(and_how_many_O_each_has)": "In at 2.34 Å (4 O), In at 2.67 Å (5 O)", "Bader_charge_e": -0.65}], "atoms_within_3.5_Å_of_the_moving_Cl_xyz": "Cl 0.00 0.00 0.00; In -0.45 1.10 2.02; In -0.53 -2.27 -1.29; O 0.98 -1.13 -2.31; Ga 2.09 0.35 -1.77; O -1.91 -0.95 -2.03; O 2.98 -0.07 -0.08; O -2.52 0.92 1.35; O 1.63 1.48 2.24; In -3.08 -0.02 -0.61; O 2.27 2.06 -0.98; O 0.90 1.49 -2.97", "imaginary_wavenumber_cm⁻¹": 66}, "end": {"it_is": "a chloride ion", "its_anions": [{"atom": "Cl", "its_metals_(and_how_many_O_each_has)": "In at 2.46 Å (4 O), In at 2.60 Å (5 O)", "Bader_charge_e": -0.68}]}, "end_over_the_start_eV": {"r²SCAN": 2.3, "HSE06": 2.26, "DD-PBE0": 2.25, "HISS": 2.26}, "barrier_eV": {"r²SCAN": 2.66, "HSE06": 2.56, "DD-PBE0": 2.56, "HISS": 2.55, "HSE06, relaxed": 2.55}, "barrier's_range_across_methods": {"eV": 0.11, "percent_of_their_mean": 4}, "zero-point_change_eV": 0.08, "rates": {"100 °C": {"prefactor_THz": 0.0074, "log10_of_the_rate_per_second": {"r²SCAN": -26.1, "HSE06": -24.7, "DD-PBE0": -24.7, "HISS": -24.6, "HSE06, relaxed": -24.6}, "range_in_decades": 1.4}, "250 °C": {"prefactor_THz": 0.01, "log10_of_the_rate_per_second": {"r²SCAN": -15.6, "HSE06": -14.7, "DD-PBE0": -14.7, "HISS": -14.6, "HSE06, relaxed": -14.6}, "range_in_decades": 1.0}, "400 °C": {"prefactor_THz": 0.012, "log10_of_the_rate_per_second": {"r²SCAN": -9.9, "HSE06": -9.1, "DD-PBE0": -9.1, "HISS": -9.1, "HSE06, relaxed": -9.1}, "range_in_decades": 0.8}}, "notes": ["At the end, relaxing in HSE06 led to another structure, with a move of 1.1 Å, so that has no value."]}], "barriers_of_the_other_hops_that_were_found,_in_r²SCAN_at_the_lower_cutoff_eV": [3.29, 3.66]}], "note_on_the_runs": "A run of rough relaxations has up to four, with the time of all and the steps of the longest.", "run_times": ["rough r²SCAN relaxations of a search, in our DFT code, 5 runs (180 atoms): 552 to 2,915 s each on 4 vCPUs (AMD EPYC, Intel Xeon).", "rough r²SCAN bands, with their saddles and descents, in our DFT code, 13 runs (180 atoms): 285 to 3,042 s each on 4 vCPUs (AMD EPYC, AMD EPYC 9755, Intel Xeon).", "r²SCAN saddle search and single point, in our DFT code (180 atoms): 441 s on 8 vCPUs (AMD EPYC 9755).", "single points in HSE06, DD-PBE0, HISS, with the search for lower states, in our DFT code, 2 runs (180 atoms): 40 to 41 s each on one H100.", "HSE06 saddle search and single point, in our DFT code (180 atoms): 32 s on one H100.", "r²SCAN relaxation and single point, in our DFT code (180 atoms): 256 s on 8 vCPUs (AMD EPYC 9755).", "HSE06 relaxation and single point, in our DFT code (180 atoms): 28 s on one H100.", "the whole cell's rough r²SCAN force constants, by finite differences, in our DFT code, 2 runs (180 atoms): 204 to 208 s each on one H100."]}